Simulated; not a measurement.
{"property": "local vibrational modes of a defect", "host": "4H-SiC", "formula": "SiC", "defect": "Ti on a site of Si paired with an interstitial O", "symbol": "Ti_Si–O_i", "charge": "-2", "space_group_of_the_host": "P6_3mc", "series": ["Local modes of an interstitial O paired with another defect, in 4H-SiC", "Local modes of Ti_Si–O_i in 4H-SiC, by charge", "Local modes of Ti_Si–O_i(-2) across hosts"], "method": "Every value is calculated by DFT, and not measured, in the plane-wave PAW program VASP 6.6.1, and is in the meta-GGA r²SCAN unless it's under another method's name. The cell has 96 sites, on the lattice of r²SCAN in our DFT code, with one mean-value k-point, a cutoff of 500 eV and the PAW files C_GW_new, O_GW_new, Si and Ti_sv_GW. Its charge has a uniform background, and its forces no correction for that. Each run began with a rough one in PBEsol, from neutral atoms, whose mismatch in charge can set off a BRMIX warning there. The form and spin that it starts from were the lowest at this charge in HSE06, in a search of many sites, shapes and spins in our DFT code, on an earlier build, in which this charge is stable for some Fermi levels. That leaves out states whose carrier spreads into the host's bands. Such a search misses a lower form in about 4% of cases. r²SCAN relaxed that start, and moved the light atom (O#1) by ±0.02 Å along three axes. The other force constants began as the perfect supercell's in r²SCAN, with guessed springs for new bonds. Those that a local mode needs were then calculated, by further moves along it, until at least 95% of it lay along calculated moves. That analysis is by our own code. To compare methods, the screened hybrid HSE06 and the GGAs PBEsol and RPBE were each set to relax the defect in that cell, and to move one light atom there along its stiffest axis. All keep that one lattice. Each method's own would change its values. There is no dispersion term, spin–orbit coupling, temperature or zero-point expansion of the lattice.", "lab_check": "For modes of heavier atoms, r²SCAN passed a check against 45 measured lines in semiconductors, with none in an oxide. It found no mode for one. Its harmonic values of the rest were 2.0% off on average and 9% at worst, and its changes between defects in one host were 8% off, with the right sign in 269 of the 270 that were over 3%. HSE06 was about 2% off, and PBEsol and RPBE 3 to 4% too low. Over both H and heavier atoms, 45 isotope shifts were 4.6% off. Most of the measured lines were read in abstracts, reviews and tables, and no mode in a gap of the host's bands was among them.", "known_error": "In 95 defects in oxides, nitrides and other crystals with wide gaps, a cell of about twice this size changed local modes by 0.5% on average and 2.6% at most, but for one that relaxed otherwise. A 2×2×2 k-mesh changed those of about 120 defects by 0.2% on average and 3% at most. Harder PAW files at 950 eV changed 115 defects' modes by 0.5% on average and 7% at most. Moving every atom changed three defects' by at most 0.2%. A mode near a band's edge can count as local in one cell and not in another, and one can be missed if it's weakly localised, above all in a gap, or if it lies mostly on a displaced neighbour. Under 1,000 cm⁻¹ HSE06's values, which come from its forces, are now and then rough. ", "definitions": "A local mode here lies outside the perfect crystal's phonon bands (over 1% above their top, or in a gap and 2.5% clear of them), and has at least 30% of its kinetic energy on the light atoms and their neighbours. The defect's other atoms may have modes of their own, which are given apart, and only where they were calculated and lie over 2% above the bands. The point group is that of the atoms within about 3 Å of the defect, to 0.05 Å. Modes that it makes degenerate are given as one, at their mean, since the cell's shape and its k-points can split them, and can lower the point group too. Wavenumbers are harmonic unless they're called anharmonic, and are for each element's commonest isotope. Whether a mode shows in infrared absorption or Raman scattering isn't calculated. A light atom's force constants and own wavenumbers are with every other atom held, along its three principal axes, and aren't lines of a spectrum. Its quartiles are those of the wavenumbers among which its kinetic energy along that axis is shared once all atoms move. Inside the host's bands these are rough, since they rest mostly on the perfect crystal's force constants, and are no sharp lines. A small v is a vacancy.", "structure_in_r²SCAN": {"shape": "One Ti lies on a 4-fold site of Si, with 1 O at 1.90 Å and 4 C at 2.05 to 2.11 Å. One O lies between the sites, with 3 Si at 1.77 to 1.80 Å, 1 Ti at 1.90 Å and 3 C at 2.29 to 2.30 Å. Those two atoms are 1.90 Å apart.", "point_group": "Cs", "atoms_Å": {"O#1": "0.000 0.000 0.000", "Si#2": "0.030 -0.020 1.767", "Si#3": "-1.449 -0.860 -0.628", "Si#4": "0.021 1.686 -0.627", "Ti#5": "1.518 -0.877 -0.720"}, "largest_force_left_eV/Å": 0.002}, "electrons_in_r²SCAN": {"net_spin_μB": 0, "least_gap_within_one_spin_at_the_k_point_eV": 2.75, "energies_of_other_net_spins_above_it_unrelaxed_eV": {"2 μB": 2.6}}, "top_of_the_host's_phonon_bands_in_r²SCAN": "956 cm⁻¹, from the force constants of a perfect cell of 160 sites. Those lack the long-range field of the longest longitudinal optical waves, which may lie higher, or in a gap. Without that field a gap among the optical bands can also close, and a mode in it then isn't listed.", "local_modes": "In r²SCAN none was found about O#1, whose motion is shared among the host's own modes, or only weakly localised.", "light_atoms_in_r²SCAN": [{"atom": "O#1", "neighbours_Å": {"Si#2": 1.767, "Si#3": 1.798, "Si#4": 1.799, "Ti#5": 1.895}, "principal_axes": [{"axis": "-0.64 0.36 0.68", "force_constant_eV/Å²": 27.1, "own_wavenumber_cm⁻¹": 679, "quartiles_cm⁻¹": [600, 620, 800]}, {"axis": "0.61 -0.31 0.73", "force_constant_eV/Å²": 21.7, "own_wavenumber_cm⁻¹": 608, "quartiles_cm⁻¹": [500, 560, 600]}, {"axis": "-0.47 -0.88 0.02", "force_constant_eV/Å²": 19.5, "own_wavenumber_cm⁻¹": 576, "quartiles_cm⁻¹": [440, 510, 550]}]}], "own_wavenumber_of_O#1_along_its_stiffest_axis": {"by_method_cm⁻¹": {"r²SCAN": 679, "HSE06": 680, "PBEsol": 658, "RPBE": 658}, "methods'_range_as_%_of_their_mean": 3.4}, "bonds_by_method_Å": {"mean from O#1 to Si#2, Si#3 and Si#4": {"r²SCAN": 1.788, "HSE06": 1.788, "PBEsol": 1.8, "RPBE": 1.802}}, "host_crystal": {"primitive_cell_Å": ["3.0779 0.0000 0.0000", "-1.5390 2.6655 0.0000", "0.0000 0.0000 10.0772"], "supercell_matrices": {"96 sites": [[4, 2, 0], [-2, 2, 0], [1, 2, 1]]}}, "run_times": ["r²SCAN relaxation, force constants and local modes, in VASP, in the small cell (97 atoms): 1,407 s on 16 vCPUs (AMD EPYC).", "HSE06 relaxation and displacements, in VASP, in the small cell (97 atoms): 908 s on 32 vCPUs (AMD EPYC).", "PBEsol relaxation and displacements, in VASP, in the small cell (97 atoms): 261 s on 16 vCPUs (AMD EPYC).", "RPBE relaxation and displacements, in VASP, in the small cell (97 atoms): 221 s on 16 vCPUs (AMD EPYC).", "r²SCAN single point at another spin, in VASP, in the small cell (97 atoms): 205 s on 16 vCPUs (AMD EPYC)."]}